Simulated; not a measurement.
{"formula": "LaCmS3", "space_group": "Pnma", "property": "magnetic ordering temperature, exchange couplings and magnons", "method": {"name": "r²SCAN fit to collinear orders' energies, with a classical Monte Carlo", "program": "The DFT code and UppASD 6.0.2", "known_error": "Our tests had too few crystals with such spins to give its error."}, "notes": ["These values belong to the calculated collinear order, which may well not be the real one, and another order would have others.", "The couplings are from the energies of collinear orders, with the relaxed crystal held. 14 runs were made, in cells of up to 40 atoms. The k-meshes have 12 to 24 points.", "The Curie–Weiss temperature is much rougher than an ordering temperature, and can have the wrong sign where couplings compete.", "With the same couplings, quantum spins S would have mean-field and Curie–Weiss temperatures (S + 1)/S times as large as these classical ones.", "The remaining notes are on the crystal's structure and ground state.", "Nearly all the compounds of Cm from which the hull is built are copies of like elements' compounds, so a missing competing phase is likelier than usual.", "The gap in r²SCAN is typically 20 to 30% too narrow, by our tests.", "r²SCAN can choose the wrong magnetic order, or give one to a crystal that really has none."], "caution": "Some of these results are doubtful; see the notes after them.", "structure": {"cell": {"a": 7.527, "b": 4.098, "c": 15.645}, "sites": [["La", "4c", 0.1437, 0.25, 0.2015], ["Cm", "4c", 0.2674, 0.25, 0.9559], ["S", "4c", 0.0126, 0.25, 0.3945], ["S", "4c", 0.1495, 0.25, 0.7829], ["S", "4c", 0.3728, 0.25, 0.5629]], "relaxed_in": "r²SCAN", "starting_structure": "a guess, made by putting other elements into another crystal's structure, with its cell estimated from like compounds, by learned potentials and a fit to DFT's volumes"}, "values": {"neel_temperature_K": null}, "ground_state": {"method": "r²SCAN", "program": "dft", "energy_above_hull_meV_per_atom": 0, "magnetic_order": "antiferromagnetic"}, "notes_on_the_results": {"notes": ["Because of the f moments of Cm, none of the figures below is given as a value.", "They are fitted to E = −Σ J e·e over pairs of unit vectors, so a positive J favours parallel spins. There are 6 couplings, out to 8.1 Å, which take in those of longer bonds. Of the couplings, 2 are too small to tell from none, and taken as none. The fit has no separate term for 2 bonds within that reach, the shortest at 7.21 Å, so their couplings are either missing or taken in by others. The model lacks a coupling between spins two steps apart along a row of neighbours, at 8.2 Å, which no order in a merely doubled cell can show. The fit misses the energies by 0.03 meV per spin, where those energies span 7.6 meV per spin. The spins are Cm 7.0 μB, by the orders' net moments. Spin–orbit coupling is left out, and the functional describes the f moments of Cm badly, so what follows may be far from the truth.", "The chief couplings in meV, each with the first atom's number of such neighbours and how their spins lie: Cm–Cm −1.94 (2 at 4.10 Å, opposed), −3.50 (2 at 4.29 Å, half opposed), +0.17 (2 at 4.72 Å, half opposed), −0.03 (2 at 7.46 Å, half opposed).", "All of one atom's couplings add up to: Cm +3.88 meV. In such a sum each counts as positive where it favours this order. In the model, parallel spins lie 7.2 meV per spin above this order, with the structure held.", "Cooled in UppASD, the model ends in a spiral or canted state, 0.87 meV per spin below this order. That gain is 30.9% of the cooled state's energy. In that state the Cm–Cm pairs at 4.10 Å that are opposed in this order have a mean cosine of −0.50, and the Cm–Cm pairs at 4.29 Å that are parallel in this order have a mean cosine of −0.50.", "In a classical Monte Carlo (UppASD) the cooled state orders at 3.3 K, against 22 K in mean field. That state isn't the collinear order that was calculated. In one direction its order has next to no stiffness, since its layers or chains are hardly coupled or since couplings cancel, and a lone layer or chain of such spins never quite orders. So the Monte Carlo's figure is only an estimate: the temperature at which the order spreads across the finite sample that was simulated, or across one of its layers. Whether and where the real crystal orders would depend on its anisotropy and on quantum fluctuations, which are left out. The Curie–Weiss temperature is −41 K for these classical spins."]}, "run_times": {"this_property": ["r²SCAN single point, 10 runs (40 atoms, spin-polarised): from 37 s (18 k-points) to 1.9 min (16 k-points) on 16 vCPUs (Intel Xeon), summing to 11 min.", "r²SCAN single point, 4 runs (20 atoms, 24 k-points, spin-polarised): 58 s to 2.8 min each on 4 vCPUs (Intel Xeon), summing to 8.5 min.", "UppASD, classical Heisenberg Monte Carlo temperature scan with the model's ground state (8 spins and 32 couplings per cell, supercells of some thousands of spins): 46 s on 16 vCPUs (AMD EPYC).", "Together these used 3.8 vCPU-hours."]}}